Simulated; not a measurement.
{"material": "I4/mmm Sr₃Ti₂O₇(001) on F-43m AlP(100)", "family": "junctions of semiconductors and insulators", "design": {"substrate": "AlP", "film": "Sr3Ti2O7", "fit": 1}, "method": "One abrupt interface between two stoichiometric slabs in vacuum, at 0 K, with the film strained to the substrate. Indices are on the axes of each space group's standard setting. Each crystal was relaxed beforehand in r²SCAN+rVV10 in VASP. The learned potential PET-MAD ranked its faces and endings, and with D3 chose the arrangement, and but for magnetic metals and some other magnets set the film's thinning and inner displacements and each slab's far face, which DFT holds as they are. r²SCAN+rVV10 in our DFT code (PAW, 480 eV, dipole correction) relaxed up to 6 Å on each side of the interface, and the same atoms of each slab alone, for up to three pairs of endings. The values are those of the pair with the highest work of separation less the cost of its two cuts, which is the potential's less what the bare slabs gain in DFT. Band edges are those of the unstrained bulk crystals in HSE06, plus any spin–orbit shift from r²SCAN in VASP, lined up by the atoms' potentials in each slab's middle, and followed to the interface along any field there.", "check_against_measurements": {"summary": "The valence offsets were compared with published measurements on 103 pairs, whatever face was measured, and the conduction offsets on 40, many of them derived from measured gaps. They were 0.91 and 0.93 eV off (root mean square). Half of the valence offsets were within 0.38 eV, but 19 missed by over 1 eV, and the worst by 3.9 eV. Sorted afterwards, those with a face that is said to be made neutral by a partly filled plane, or with a warning of a field, did no better than predicting no change, and those with a gap of over 6 eV were about 1.2 eV off. The work and the dipole are unchecked. About a fifth of the library was added after this comparison: most of its magnets, ordered alloys and semimetals, every crystal of over 24 atoms, and those with Pr, Nd or a noble gas.", "properties": {"valence offset": {"bar": "missed, with a mean error in a change of 0.92 eV, against a bar of 0.35 and 1.76 for predicting no change", "least_change_taken_as_resolved": "0.95 eV"}, "conduction offset": {"bar": "missed, with a mean error in a change of 0.70 eV, against a bar of 0.35 and 1.42 for predicting no change", "least_change_taken_as_resolved": "0.95 eV"}}}, "known_limit": "Our DFT code often warns that a k-mesh, which is shifted off Γ, lacks the crystal's symmetry. For 107 bulk crystals with that warning, the HSE06 gaps were within 0.1 eV of VASP's. Its effect on the slabs is untested.", "warnings": ["Nothing tests how far the two crystals would react in time, or whether this interface could be grown. Other faces, endings or oxygen contents can give very different values."], "caution": "Some of these results are doubtful; see the notes after them.", "substrate": {"formula": "AlP", "space_group": "F-43m", "lattice_lengths_A": [5.464, 5.464, 5.464], "face": "(100)", "cells_in_the_ending": 2, "outer_planes_before_relaxing": "Al, P₂ at 1.4 Å, Al₂ at 2.7 Å", "on_the_relaxed_bare_face": "each element's outermost atom lies at a depth of 0.0 Å for Al and 0.0 Å for P", "hse06_gap_eV": 2.27, "r2scan_rvv10_gap_without_spin_orbit_coupling_eV": 1.86, "spin_orbit_coupling_included": false, "bare_ionisation_energy_eV": 6.11, "bare_electron_affinity_eV": 3.84}, "film": {"formula": "Sr3Ti2O7", "space_group": "I4/mmm", "lattice_lengths_A": [3.896, 3.896, 20.329], "face": "(001)", "cells_in_the_ending": 1, "outer_planes_before_relaxing": "SrO, TiO₂ at 2.0 Å", "on_the_relaxed_bare_face": "each element's outermost atom lies at a depth of 0.0 Å for O, 0.2 Å for Sr and 1.9 Å for Ti", "note": "The lattice lengths are the unstrained crystal's, and the bare levels the strained film's.", "hse06_gap_eV": 3.45, "r2scan_rvv10_gap_without_spin_orbit_coupling_eV": 2.35, "spin_orbit_coupling_included": true, "bare_ionisation_energy_eV": 4.67, "bare_electron_affinity_eV": 1.21}, "fit": "2 cells of Sr₃Ti₂O₇(001) on 2 of AlP(100), with [110] along [001], in 29.9 Å² and 76 atoms; the film is strained by −0.8% and −0.8% in the plane and +0.8% along its normal", "values": {"valence_offset_eV": -2.37, "conduction_offset_eV": -1.18, "work_of_separation_J_per_m2": 1.65, "shortest_distance_across_A": 1.77, "interface_dipole_eV": -3.81, "alignment": "staggered (type II), with the lower conduction edge in Sr₃Ti₂O₇ and the higher valence edge in AlP"}, "standard_errors": {}, "definitions": {"valence_offset_eV": "The film's valence edge less the substrate's.", "conduction_offset_eV": "The film's conduction edge less the substrate's.", "work_of_separation_J_per_m2": "The energy to part the interface into two relaxed slabs, with the film still strained.", "shortest_distance_across_A": "The shortest distance between an atom of the substrate and one of the film.", "interface_dipole_eV": "How far joining raises the film's levels against the substrate's, from where a common vacuum level puts them."}, "search": ["the learned potential PET-MAD, with D3's dispersion, relaxed 32 placings of 2 pairs of endings, and has a work of separation of 1.72 J/m² for this one", "AlP(100) is made neutral by a partly filled outer plane, and ends, before relaxing and in 2 cells of its face, in Al, P₂ at 1.4 Å, Al₂ at 2.7 Å", "Sr₃Ti₂O₇ ends, before relaxing and in one cell of its face, in SrO, TiO₂ at 2.0 Å"], "other_endings": ["in the same DFT with AlP ending in P, Al₂ at 1.4 Å, P₂ at 2.7 Å, which ranks 1.56 J/m² behind: valence offset +1.23 eV, conduction offset +2.42 eV, dipole −1.48 eV and work of separation 0.40 J/m², with a bare ionisation energy of 7.37 eV for AlP and O–P nearest across (its joined cell's furthest atom, of Al, moved 0.51 Å; less sure, for states deep in a bare slab's gap)"], "bonding": "shortest distance across 1.77 Å (O–Al, the film's atom first); contacts within 1.17 times their covalent radii and 0.7 Å of both atoms' shortest: O–Al 3.3 per nm² at 1.77 Å, Sr–P 6.7 per nm² at 3.21 Å", "structure": {"cell_A": [[3.863, 3.863, 0.0], [-3.863, 3.863, 0.0], [0.0, 0.0, 50.4]], "symbols": "Al P P Al Al P P Al Al P P Al Al P P Al Al P P Al Al P P Al Al P P Al O Sr Ti O O Sr O O O Ti Sr O O Sr Ti O O Sr O O O Ti Sr O O Sr Ti O O Sr O O O Ti Sr O O Sr Ti O O Sr O O O Ti Sr O", "substrate_atoms": 28, "positions_from_the_learned_potential_A": [[-1.93, 5.8, 6.58], [-1.93, 3.62, 6.56], [1.93, 4.12, 6.56], [-3.86, 3.86, 7.96], [-0.0, 3.86, 7.97], [-0.02, 5.79, 9.35], [0.02, 1.93, 9.36], [-1.93, 5.8, 10.73], [1.93, 5.79, 10.71], [-1.93, 3.86, 12.08], [1.93, 3.86, 12.08], [-3.86, 3.86, 13.45], [0.0, 3.86, 13.45], [0.0, 5.8, 14.81], [0.0, 1.93, 14.81], [1.93, 1.93, 16.18], [-1.93, 1.93, 16.18], [-1.93, 3.86, 17.55], [1.93, 3.86, 17.55], [0.0, 7.72, 18.92], [0.0, 3.88, 18.91], [0.0, 5.79, 20.28], [0.0, 1.94, 20.25], [1.91, 1.94, 21.64], [-1.91, 1.94, 21.64], [-2.11, 3.87, 23.02], [2.12, 3.86, 23.02], [0.01, 4.08, 23.78], [-1.93, 2.36, 43.84], [0.01, 0.43, 43.66], [-1.93, 2.36, 41.92], [0.0, 6.22, 41.88], [-1.93, 4.29, 41.89], [0.0, 0.43, 39.89], [-1.93, 2.36, 39.91], [0.0, 2.36, 37.96], [1.93, 4.29, 37.96], [-1.93, 2.36, 37.93], [0.0, 0.43, 36.14], [-1.93, 2.36, 35.96], [0.0, 0.43, 33.65], [-1.93, 2.36, 33.47], [0.0, 0.43, 31.68], [-1.93, 4.29, 31.65], [0.0, 6.22, 31.65], [-1.93, 2.35, 29.69], [0.01, 0.42, 29.71], [1.91, 4.37, 27.71], [0.1, 2.38, 27.72], [0.0, 0.41, 27.64], [-1.94, 2.3, 25.84], [-0.01, 0.51, 25.85], [1.93, 2.36, 43.84], [0.01, 4.29, 43.66], [1.94, 2.36, 41.92], [0.0, 2.35, 41.88], [1.93, 4.29, 41.89], [0.0, 4.29, 39.89], [1.93, 2.36, 39.91], [0.0, 6.22, 37.96], [-1.93, 4.29, 37.96], [1.93, 2.36, 37.93], [0.0, 4.29, 36.14], [1.93, 2.36, 35.96], [0.0, 4.29, 33.65], [1.93, 2.36, 33.47], [0.0, 4.29, 31.68], [1.93, 4.29, 31.65], [0.0, 2.36, 31.65], [1.93, 2.35, 29.69], [-0.01, 4.3, 29.67], [-1.9, 4.18, 27.69], [-0.09, 6.19, 27.65], [0.0, 4.26, 27.8], [1.94, 2.29, 25.83], [0.01, 4.28, 25.53]], "relaxed_positions_A": [[-1.93, 5.8, 6.58], [-1.93, 3.62, 6.56], [1.93, 4.12, 6.56], [-3.86, 3.86, 7.96], [-0.0, 3.86, 7.97], [-0.02, 5.79, 9.35], [0.02, 1.93, 9.36], [-1.93, 5.8, 10.73], [1.93, 5.79, 10.71], [-1.93, 3.86, 12.08], [1.93, 3.86, 12.08], [-3.86, 3.86, 13.45], [0.0, 3.86, 13.45], [0.0, 5.8, 14.81], [0.0, 1.93, 14.81], [1.93, 1.93, 16.18], [-1.93, 1.93, 16.18], [-1.93, 3.86, 17.55], [1.93, 3.86, 17.55], [-0.0, 7.72, 18.92], [0.0, 3.87, 18.91], [0.0, 5.79, 20.3], [-0.0, 1.93, 20.26], [1.91, 1.95, 21.65], [-1.91, 1.95, 21.65], [-2.12, 3.87, 23.06], [2.12, 3.87, 23.05], [0.0, 4.07, 23.81], [-1.93, 2.35, 43.88], [0.01, 0.42, 43.69], [-1.93, 2.35, 41.96], [0.0, 6.21, 41.92], [-1.93, 4.28, 41.92], [0.0, 0.42, 39.93], [-1.93, 2.35, 39.95], [0.0, 2.35, 38.0], [1.93, 4.28, 38.0], [-1.93, 2.35, 37.97], [0.0, 0.42, 36.18], [-1.93, 2.35, 36.0], [0.0, 0.42, 33.69], [-1.93, 2.35, 33.51], [0.0, 0.42, 31.72], [-1.93, 4.28, 31.69], [0.0, 6.21, 31.69], [-1.93, 2.34, 29.72], [0.01, 0.41, 29.75], [1.91, 4.44, 27.76], [0.17, 2.38, 27.77], [-0.01, 0.4, 27.67], [-1.96, 2.29, 25.85], [-0.01, 0.52, 25.88], [1.93, 2.35, 43.88], [0.01, 4.28, 43.69], [1.93, 2.35, 41.96], [0.0, 2.35, 41.92], [1.93, 4.28, 41.92], [0.0, 4.28, 39.93], [1.93, 2.35, 39.95], [0.0, 6.21, 38.0], [-1.93, 4.28, 38.0], [1.93, 2.35, 37.97], [0.0, 4.28, 36.18], [1.93, 2.35, 36.0], [0.0, 4.28, 33.69], [1.93, 2.35, 33.51], [0.0, 4.28, 31.72], [1.93, 4.28, 31.69], [0.0, 2.35, 31.69], [1.94, 2.34, 29.72], [-0.01, 4.3, 29.71], [-1.9, 4.11, 27.73], [-0.16, 6.18, 27.68], [0.0, 4.25, 27.82], [1.94, 2.28, 25.84], [0.01, 4.26, 25.57]], "largest_force_eV_per_A": 0.048}, "notes_on_the_results": {"warnings": ["AlP's bare levels, and so the dipole, are those of its partly filled plane, and may be far from a real surface's. So may the line-up, where the crystals hardly bond.", "Alone, the slab of AlP has rearranged, moving an atom of Al by 1.3 Å. Its bare levels are that slab's, and the work is measured against it."]}, "run_times": ["structure search with the learned potential PET-MAD and D3 (76 atoms): 198 s on 16 vCPUs (AMD EPYC).", "r²SCAN+rVV10 potentials and edges of a bulk crystal in our DFT code, 2 runs (2 to 12 atoms): 9 to 12 s each on 16 vCPUs (AMD EPYC).", "HSE06 band edges of a bulk crystal in our DFT code, 2 runs (2 to 12 atoms): 4 to 14 s each on 16 vCPUs (AMD EPYC).", "r²SCAN+rVV10 relaxation of a slab in our DFT code, 5 runs (28 to 76 atoms): 30 to 632 s each on 16 vCPUs (AMD EPYC, Intel Xeon).", "r²SCAN+rVV10 single point of a slab in our DFT code, 5 runs (28 to 76 atoms): 11 to 122 s each on 16 vCPUs (Intel Xeon)."]}